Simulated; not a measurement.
{"formula": "Sr3TlBi2", "space_group": "Immm", "property": "plasma frequency and Fermi velocity", "method": {"name": "r²SCAN+rVV10", "program": "The DFT code and BoltzTraP2 26.3.1", "known_error": "In our tests on 28 metals, its plasma frequencies missed the measured ones by 13% in the median and were mostly too high, most of all in the magnets Fe and FeSn, at 1.7 and 2.6 times the measured."}, "notes": ["BoltzTraP2 interpolated the bands from 420 irreducible k-points. The sums over the Fermi surface are at 300 K, without spin–orbit coupling. The plasma frequency is Drude's, unscreened. All electrons are taken to have one mean free path λ, which isn't calculated. Correlations that make electrons heavier are left out."], "caution": "Some of these results are doubtful; see the notes after them.", "structure": {"cell": {"a": 4.664, "b": 5.082, "c": 18.181}, "sites": [["Sr", "2a", 0, 0, 0], ["Sr", "4j", 0.5, 0, 0.3265], ["Tl", "2c", 0.5, 0.5, 0], ["Bi", "4j", 0.5, 0, 0.1394]], "relaxed_in": "r²SCAN+rVV10", "starting_structure": "a guess, made by putting other elements into another crystal's structure, and relaxing or resizing it with learned potentials"}, "values": {"plasma_frequency_eV": 1.95, "rms_fermi_velocity_1e5_m_per_s": 6.5, "resistivity_times_mean_free_path_1e-16_ohm_m2": 85.4, "lowest_plasma_frequency_eV": 0.54, "highest_plasma_frequency_eV": 3.26, "resistivity_times_mean_free_path_along_best_axis_1e-16_ohm_m2": 30.8, "resistivity_times_mean_free_path_along_worst_axis_1e-16_ohm_m2": null}, "ground_state": {"method": "r²SCAN+rVV10", "program": "dft", "energy_above_hull_meV_per_atom": 2, "magnetic_order": "none"}, "notes_on_the_results": {"notes": ["The plasma frequency is 3.26 eV along a, 0.71 along b and 0.54 along c, with a root mean square of 1.95. On their own k-mesh, these sums have 0.12 states per eV and atom at the Fermi level.", "The resistivity times λ is 30.8 × 10⁻¹⁶ Ω m² along a, 584 along b and 1000 along c, with a harmonic mean of 85.4. A product of over 999 isn't given as a value, since it is only rough, and the k-mesh's noise can make it far too low.", "Its free electrons move almost only along one direction. Such a metal often opens a gap by a Peierls distortion, which needs a larger cell or less symmetry than the relaxation allows.", "The remaining notes are on the crystal's structure and ground state.", "Spin–orbit coupling takes the ground state's density of states at the Fermi level from 0.13 to 0.25 per eV per atom."]}, "run_times": {"this_property": ["r²SCAN+rVV10 single point with band energies (6 atoms, 240 k-points, bands at 65 k-points): 27 s on 4 vCPUs (Intel Xeon).", "r²SCAN+rVV10 single point with band energies, 4 runs (6 atoms, 240 k-points): from 6 s to 16 s (both of those: bands at 320 k-points) on 16 vCPUs, summing to 40 s.", "BoltzTraP2, band interpolation and Boltzmann transport, 3 runs (6 atoms, 4 bands): from 3 s (65 irreducible k-points) to 5 s (420 irreducible k-points) on 4 vCPUs (Intel Xeon), summing to 11 s.", "Together these used 13 vCPU-minutes."]}}